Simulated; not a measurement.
{"material": "I-42d CuAlTe₂(110) on Pm-3m RbCaF₃(110)", "family": "junctions of semiconductors and insulators", "design": {"substrate": "RbCaF3", "film": "CuAlTe2", "fit": 1}, "method": "One abrupt interface between two stoichiometric slabs in vacuum, at 0 K, with the film strained to the substrate. Indices are on the axes of each space group's standard setting. Each crystal was relaxed beforehand in r²SCAN+rVV10 in VASP. The learned potential PET-MAD ranked its faces and endings, and with D3 chose the arrangement, and but for magnetic metals and some other magnets set the film's thinning and inner displacements and each slab's far face, which DFT holds as they are. r²SCAN+rVV10 in our DFT code (PAW, 480 eV, dipole correction) relaxed up to 6 Å on each side of the interface, and the same atoms of each slab alone, for up to three pairs of endings. The values are those of the pair with the highest work of separation less the cost of its two cuts, which is the potential's less what the bare slabs gain in DFT. Band edges are those of the unstrained bulk crystals in HSE06, plus any spin–orbit shift from r²SCAN in VASP, lined up by the atoms' potentials in each slab's middle, and followed to the interface along any field there.", "check_against_measurements": {"summary": "The valence offsets were compared with published measurements on 103 pairs, whatever face was measured, and the conduction offsets on 40, many of them derived from measured gaps. They were 0.91 and 0.93 eV off (root mean square). Half of the valence offsets were within 0.38 eV, but 19 missed by over 1 eV, and the worst by 3.9 eV. Sorted afterwards, those with a face that is said to be made neutral by a partly filled plane, or with a warning of a field, did no better than predicting no change, and those with a gap of over 6 eV were about 1.2 eV off. The work and the dipole are unchecked. About a fifth of the library was added after this comparison: most of its magnets, ordered alloys and semimetals, every crystal of over 24 atoms, and those with Pr, Nd or a noble gas.", "properties": {"valence offset": {"bar": "missed, with a mean error in a change of 0.92 eV, against a bar of 0.35 and 1.76 for predicting no change", "least_change_taken_as_resolved": "0.95 eV"}, "conduction offset": {"bar": "missed, with a mean error in a change of 0.70 eV, against a bar of 0.35 and 1.42 for predicting no change", "least_change_taken_as_resolved": "0.95 eV"}}}, "known_limit": "Our DFT code often warns that a k-mesh, which is shifted off Γ, lacks the crystal's symmetry. For 107 bulk crystals with that warning, the HSE06 gaps were within 0.1 eV of VASP's. Its effect on the slabs is untested.", "warnings": ["Nothing tests how far the two crystals would react in time, or whether this interface could be grown. Other faces, endings or oxygen contents can give very different values."], "caution": "Some of these results are doubtful; see the notes after them.", "substrate": {"formula": "RbCaF3", "space_group": "Pm-3m", "lattice_lengths_A": [4.438, 4.438, 4.438], "face": "(110)", "cells_in_the_ending": 1, "outer_planes_before_relaxing": "F, RbCaF at 1.6 Å (the cut goes through a plane of F₂, and leaves it partly filled, with F)", "on_the_relaxed_bare_face": "each element's outermost atom lies at a depth of 0.0 Å for F, 1.0 Å for Ca and 1.1 Å for Rb", "hse06_gap_eV": 8.72, "r2scan_rvv10_gap_without_spin_orbit_coupling_eV": 7.38, "spin_orbit_coupling_included": true, "bare_ionisation_energy_eV": 9.55, "bare_electron_affinity_eV": 0.83}, "film": {"formula": "CuAlTe2", "space_group": "I-42d", "lattice_lengths_A": [6.017, 6.017, 11.96], "face": "(110)", "cells_in_the_ending": 1, "outer_planes_before_relaxing": "CuAlTe₂, CuAlTe₂ at 2.2 Å", "on_the_relaxed_bare_face": "each element's outermost atom lies at a depth of 0.0 Å for Te, 0.8 Å for Cu and 1.0 Å for Al", "note": "The lattice lengths are the unstrained crystal's, and the bare levels the strained film's.", "hse06_gap_eV": 2.11, "r2scan_rvv10_gap_without_spin_orbit_coupling_eV": 1.69, "spin_orbit_coupling_included": true, "bare_ionisation_energy_eV": 5.43, "bare_electron_affinity_eV": 3.32}, "fit": "1 cell of CuAlTe₂(110) on 2 of RbCaF₃(110), with [1-1-1] along [1-11], in 55.7 Å² and 96 atoms; the film is strained by +4.9% and +4.3% in the plane and −3.0% along its normal", "values": {"valence_offset_eV": 5.5, "conduction_offset_eV": -1.11, "work_of_separation_J_per_m2": 0.83, "shortest_distance_across_A": 1.76, "interface_dipole_eV": 1.38, "alignment": "straddling (type I), with the lower conduction edge in CuAlTe₂ and the higher valence edge in CuAlTe₂"}, "standard_errors": {}, "definitions": {"valence_offset_eV": "The film's valence edge less the substrate's.", "conduction_offset_eV": "The film's conduction edge less the substrate's.", "work_of_separation_J_per_m2": "The energy to part the interface into two relaxed slabs, with the film still strained.", "shortest_distance_across_A": "The shortest distance between an atom of the substrate and one of the film.", "interface_dipole_eV": "How far joining raises the film's levels against the substrate's, from where a common vacuum level puts them."}, "search": ["the learned potential PET-MAD, with D3's dispersion, relaxed 32 placings, and has a work of separation of 0.86 J/m² for this one", "RbCaF₃ ends, before relaxing and in one cell of its face, in F, RbCaF at 1.6 Å (the cut goes through a plane of F₂, and leaves it partly filled, with F)", "CuAlTe₂ ends, before relaxing and in one cell of its face, in CuAlTe₂, CuAlTe₂ at 2.2 Å"], "other_endings": [], "bonding": "shortest distance across 1.76 Å (Al–F, the film's atom first); contacts within 1.17 times their covalent radii and 0.7 Å of both atoms' shortest: Al–F 1.8 per nm² at 1.76 Å, Cu–F 1.8 per nm² at 2.15 Å, Te–Rb 3.6 per nm² at 3.47–3.48 Å, Te–Ca 1.8 per nm² at 3.58 Å", "structure": {"cell_A": [[4.438, 6.276, 0.0], [-4.438, 6.276, 0.0], [0.0, 0.0, 50.4]], "symbols": "F Rb Ca F F F Rb Ca F F F Rb Ca F F F Rb Ca F F F Rb Ca F F F Rb Ca F F F Rb Ca F F F Rb Ca F F F Rb Ca F F F Rb Ca F F F Rb Ca F F F Rb Ca F F Te Cu Al Te Te Cu Al Te Te Cu Al Te Te Cu Al Te Te Cu Al Te Te Cu Al Te Te Cu Al Te Te Cu Al Te Te Cu Al Te", "substrate_atoms": 60, "positions_from_the_learned_potential_A": [[-2.22, 8.25, 7.15], [0.0, 3.1, 8.25], [-2.21, 6.37, 8.17], [0.0, 12.27, 8.05], [2.22, 4.56, 9.54], [-2.22, 7.57, 9.98], [0.0, 12.52, 11.37], [-2.22, 9.4, 11.27], [0.0, 3.17, 11.29], [-2.22, 7.84, 12.86], [2.22, 4.71, 12.86], [-0.0, 3.14, 14.43], [-2.22, 6.28, 14.43], [-0.0, 0.0, 14.43], [2.22, 4.71, 16.0], [-2.22, 7.84, 16.0], [-0.0, 0.0, 17.57], [2.22, 3.14, 17.57], [-0.0, 3.14, 17.57], [-2.22, 7.84, 19.14], [2.22, 4.71, 19.14], [-0.01, 3.12, 20.63], [-2.22, 6.26, 20.68], [-0.0, 0.03, 20.67], [2.25, 4.6, 22.23], [-2.23, 7.68, 22.47], [0.04, 12.32, 23.48], [-2.2, 9.39, 23.87], [0.04, 3.22, 23.56], [1.95, 5.09, 25.27], [2.22, 8.25, 7.15], [0.0, 9.38, 8.25], [2.22, 6.37, 8.17], [0.0, 6.0, 8.05], [-2.22, 4.56, 9.54], [2.21, 7.57, 9.98], [0.0, 6.25, 11.37], [2.22, 9.4, 11.27], [0.0, 9.45, 11.29], [2.22, 7.84, 12.86], [-2.22, 4.71, 12.86], [0.0, 9.41, 14.43], [2.22, 6.28, 14.43], [-0.0, 6.28, 14.43], [-2.22, 4.71, 16.0], [2.22, 7.84, 16.0], [-0.0, 6.28, 17.57], [2.22, 9.41, 17.57], [0.0, 9.41, 17.57], [2.22, 7.84, 19.14], [-2.22, 4.71, 19.14], [0.02, 9.41, 20.62], [2.22, 6.27, 20.7], [0.0, 6.31, 20.67], [-2.21, 4.52, 22.11], [2.21, 7.64, 22.51], [-0.08, 6.07, 23.47], [-2.18, 3.14, 23.91], [0.0, 9.46, 23.6], [-2.3, 5.06, 24.99], [-0.48, 1.28, 43.02], [-2.6, 6.51, 42.38], [1.65, 6.53, 42.21], [-0.44, 7.54, 43.25], [-2.67, 4.36, 41.02], [-0.26, 8.94, 41.1], [-0.4, 2.91, 40.98], [1.91, 4.25, 40.98], [-0.41, 7.49, 38.95], [1.8, 6.02, 39.07], [-2.67, 6.01, 38.95], [-0.46, 1.25, 38.88], [1.76, 4.39, 36.92], [-0.44, 2.9, 36.88], [-0.43, 9.16, 36.88], [-2.62, 4.41, 36.83], [-0.4, 1.27, 34.86], [-2.65, 6.04, 34.81], [1.79, 6.02, 34.82], [-0.46, 7.53, 34.77], [-2.67, 4.39, 32.79], [-0.44, 9.18, 32.76], [-0.43, 2.88, 32.75], [1.81, 4.41, 32.7], [-0.39, 7.53, 30.75], [1.8, 6.04, 30.67], [-2.64, 6.03, 30.68], [-0.45, 1.26, 30.65], [1.77, 4.35, 28.69], [-0.47, 2.9, 28.62], [-0.39, 9.19, 28.68], [-2.62, 4.43, 28.56], [-0.45, 1.39, 26.53], [-2.71, 6.24, 26.67], [1.94, 6.09, 26.72], [-0.38, 7.55, 26.62]], "relaxed_positions_A": [[-2.22, 8.25, 7.15], [0.0, 3.1, 8.25], [-2.21, 6.37, 8.17], [0.0, 12.27, 8.05], [2.22, 4.56, 9.54], [-2.22, 7.57, 9.98], [0.0, 12.52, 11.37], [-2.22, 9.4, 11.27], [0.0, 3.17, 11.29], [-2.22, 7.84, 12.86], [2.22, 4.71, 12.86], [0.0, 3.14, 14.43], [-2.22, 6.28, 14.43], [0.0, 0.0, 14.43], [2.22, 4.71, 16.0], [-2.22, 7.84, 16.0], [0.0, 0.0, 17.57], [2.22, 3.14, 17.57], [0.0, 3.14, 17.57], [-2.22, 7.84, 19.14], [2.22, 4.71, 19.14], [-0.02, 3.12, 20.66], [-2.23, 6.26, 20.69], [-0.01, 0.03, 20.61], [2.23, 4.59, 22.21], [-2.24, 7.7, 22.44], [0.03, 12.31, 23.47], [-2.23, 9.4, 23.89], [0.02, 3.25, 23.48], [1.97, 5.12, 25.22], [2.22, 8.25, 7.15], [0.0, 9.38, 8.25], [2.22, 6.37, 8.17], [0.0, 6.0, 8.05], [-2.22, 4.56, 9.54], [2.21, 7.57, 9.98], [0.0, 6.25, 11.37], [2.22, 9.4, 11.27], [0.0, 9.45, 11.29], [2.22, 7.84, 12.86], [-2.22, 4.71, 12.86], [0.0, 9.41, 14.43], [2.22, 6.28, 14.43], [0.0, 6.28, 14.43], [-2.22, 4.71, 16.0], [2.22, 7.84, 16.0], [0.0, 6.28, 17.57], [2.22, 9.41, 17.57], [0.0, 9.41, 17.57], [2.22, 7.84, 19.14], [-2.22, 4.71, 19.14], [0.02, 9.4, 20.68], [2.21, 6.27, 20.71], [-0.01, 6.3, 20.62], [-2.23, 4.51, 22.08], [2.19, 7.68, 22.46], [-0.1, 6.06, 23.45], [-2.21, 3.14, 23.92], [-0.03, 9.47, 23.54], [-2.3, 5.1, 24.9], [-0.45, 1.31, 42.99], [-2.56, 6.54, 42.35], [1.68, 6.56, 42.18], [-0.4, 7.57, 43.22], [-2.63, 4.38, 40.99], [-0.23, 8.96, 41.07], [-0.36, 2.94, 40.95], [1.95, 4.28, 40.95], [-0.37, 7.52, 38.92], [1.84, 6.04, 39.04], [-2.63, 6.03, 38.92], [-0.42, 1.28, 38.85], [1.8, 4.42, 36.89], [-0.4, 2.93, 36.85], [-0.39, 9.19, 36.85], [-2.59, 4.43, 36.8], [-0.37, 1.29, 34.83], [-2.62, 6.07, 34.78], [1.83, 6.05, 34.79], [-0.42, 7.55, 34.74], [-2.64, 4.42, 32.76], [-0.4, 9.21, 32.73], [-0.39, 2.91, 32.72], [1.85, 4.43, 32.67], [-0.36, 7.56, 30.71], [1.83, 6.06, 30.65], [-2.61, 6.05, 30.65], [-0.42, 1.28, 30.62], [1.79, 4.37, 28.65], [-0.44, 2.91, 28.6], [-0.36, 9.21, 28.65], [-2.58, 4.44, 28.53], [-0.42, 1.42, 26.49], [-2.68, 6.25, 26.68], [1.97, 6.11, 26.68], [-0.35, 7.56, 26.58]], "largest_force_eV_per_A": 0.06}, "notes_on_the_results": {"warnings": ["RbCaF₃'s bare levels, and so the dipole, are those of its partly filled plane, and may be far from a real surface's. So may the line-up, where the crystals hardly bond.", "In the slab of CuAlTe₂, the elements' potentials have shifted from the bulk's by amounts that differ by 0.39 eV, and their mean places its edges."]}, "run_times": ["structure search with the learned potential PET-MAD and D3 (96 atoms): 219 s on 16 vCPUs (AMD EPYC).", "r²SCAN+rVV10 potentials and edges of a bulk crystal in our DFT code, 2 runs (5 to 8 atoms): 3 to 8 s each on 16 vCPUs (AMD EPYC).", "HSE06 band edges of a bulk crystal in our DFT code, 2 runs (5 to 8 atoms): 7 to 17 s each on 16 vCPUs (AMD EPYC, Intel Xeon).", "r²SCAN+rVV10 relaxation of a slab in our DFT code, 3 runs (36 to 96 atoms): 35 to 245 s each on 16 vCPUs (AMD EPYC).", "r²SCAN+rVV10 single point of a slab in our DFT code, 3 runs (36 to 96 atoms): 25 to 145 s each on 16 vCPUs (AMD EPYC)."]}